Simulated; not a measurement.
{"series": "Paramagnetic Fe on a cation's site, where that cation's formal charge and the defect's charge add to +6, with S = 3", "what_changes": "the host or the site, and with them perhaps the atom that holds the spin", "about": "These values are gathered from the members' own records, and the series may have further members that aren't given here. A pair of members is compared in the methods that have both. The methods disagree on it if two put it in opposite orders, each by more than any stated margin, and it's otherwise too close to tell if one is within that margin. Signs are counted likewise. A percentage is null where the mean size is within the margin. Agreement between methods doesn't show that they're right.", "quantities": [{"quantity": "the isotropic hyperfine coupling of ⁵⁷Fe, in MHz", "methods_and_checks": ["These are calculated by DFT in VASP, in HSE06, a dielectric-dependent PBE0, r²SCAN and PBEsol, all at HSE06's static structure, with no spin–orbit coupling. Even in the hybrids, a small isotropic part can be off by tens of per cent or more for that reason, as each record's tests on radicals show. Each cell has one k-point. For the same spin density a coupling goes as 1/S. Against measured couplings, HSE06's median error in size was 7% for nuclei other than transition-metal guests' own, which passed our check, and 39% for those, which missed it: d³ and d⁵ ions were too small, and the d⁷ and d⁸ ions of Co, Ni and Cu too large."], "members": [{"member": "Fe_Hf(+2) in monoclinic HfO₂", "note": "perhaps not the lowest state", "HSE06": -9.11, "DD-PBE0": -9.06, "PBEsol": -7.9}, {"member": "Fe_Zr(+2) in monoclinic ZrO₂", "note": "a small coupling of Zr is rough", "HSE06": -8.62, "DD-PBE0": -8.5, "PBEsol": -7.39}]}, {"quantity": "the net spin in the space that is nearer to the guest than to any other atom, in electrons", "methods_and_checks": ["These are calculated by DFT in VASP, in HSE06, a dielectric-dependent PBE0, r²SCAN and PBEsol, all at HSE06's static structure, with no spin–orbit coupling. Even in the hybrids, a small isotropic part can be off by tens of per cent or more for that reason, as each record's tests on radicals show. Each cell has one k-point. For the same spin density a coupling goes as 1/S. Against measured couplings, HSE06's median error in size was 7% for nuclei other than transition-metal guests' own, which passed our check, and 39% for those, which missed it: d³ and d⁵ ions were too small, and the d⁷ and d⁸ ions of Co, Ni and Cu too large."], "members": [{"member": "Fe_Hf(+2) in monoclinic HfO₂", "note": "perhaps not the lowest state", "HSE06": 3.632, "DD-PBE0": 3.577, "r²SCAN": 3.436, "PBEsol": 3.214}, {"member": "Fe_Zr(+2) in monoclinic ZrO₂", "note": "a small coupling of Zr is rough", "HSE06": 3.615, "DD-PBE0": 3.538, "r²SCAN": 3.421, "PBEsol": 3.199}], "agreement": {"margin": 0.02, "all methods": {"on_each_member's_sign": {"agree": 2, "disagree": 0}, "on_each_pair's_order": {"agree": 0, "disagree": 0, "too_close_to_tell": 1}}, "DD-PBE0 against HSE06": {"on_each_member's_sign": {"agree": 2, "disagree": 0}, "on_each_pair's_order": {"agree": 0, "disagree": 0, "too_close_to_tell": 1}, "mean_difference": -0.066, "mean_absolute_difference_as_percent_of_the_mean_size": 1.8, "mean_absolute_difference_in_changes_between_members_as_percent_of_their_mean_size": null}, "r²SCAN against HSE06": {"on_each_member's_sign": {"agree": 2, "disagree": 0}, "on_each_pair's_order": {"agree": 0, "disagree": 0, "too_close_to_tell": 1}, "mean_difference": -0.195, "mean_absolute_difference_as_percent_of_the_mean_size": 5.4, "mean_absolute_difference_in_changes_between_members_as_percent_of_their_mean_size": null}, "PBEsol against HSE06": {"on_each_member's_sign": {"agree": 2, "disagree": 0}, "on_each_pair's_order": {"agree": 0, "disagree": 0, "too_close_to_tell": 1}, "mean_difference": -0.417, "mean_absolute_difference_as_percent_of_the_mean_size": 11.5, "mean_absolute_difference_in_changes_between_members_as_percent_of_their_mean_size": null}}}]}